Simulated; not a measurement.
{"formula": "Sr3Ca2Si2N6", "space_group": "C2/c", "property": "elastic stiffness", "method": {"name": "r²SCAN, from the stresses under strains of about 1% with the atoms relaxed, at 0 K", "program": "dft", "known_error": "In our tests of r²SCAN on semiconductors and insulators without moments, the bulk modulus was typically 6% from the measured one (167 crystals), and the shear modulus 4%, mostly too high (57)."}, "notes": ["The constants are the independent ones, in Voigt's notation, with x along a and y in the plane of a and b.", "The first three moduli are a polycrystal's, as Hill's means of Reuss's and Voigt's bounds, and they give the sound speeds and the Debye temperature. The hydrostatic bulk modulus is a single crystal's, in the limit of zero pressure. The minimum conductivity is Cahill's estimate of what vibrations alone would carry in the same solid fully disordered, at high temperature, and isn't the crystal's.", "An elastically stable crystal can still have unstable vibrations.", "The remaining notes are on the crystal's structure and ground state.", "The gap in r²SCAN is typically 20 to 30% too narrow, by our tests."], "values": {"bulk_modulus_GPa": 96.7, "shear_modulus_GPa": 49.8, "young_modulus_GPa": 128, "poisson_ratio": 0.28, "elastically_stable": true, "elastic_constants_GPa": {"C11": 189, "C12": 76.0, "C13": 50.5, "C22": 122, "C23": 68.7, "C33": 183, "C44": 54.0, "C55": 53.4, "C66": 52.5, "C15": -2.0, "C25": -7.9, "C35": -10.5, "C46": -8.7}, "density_g_per_cm3": 3.96, "hydrostatic_bulk_modulus_GPa": 95.1, "bulk_modulus_bounds_GPa": [95.1, 98.3], "shear_modulus_bounds_GPa": [47.7, 51.9], "universal_anisotropy_index": 0.47, "bulk_over_shear_modulus": 1.94, "young_moduli_along_x_y_z_GPa": [141, 77.1, 143], "linear_compressibilities_along_x_y_z_per_TPa": [2.46, 5.1, 2.95], "longitudinal_sound_speed_km_per_s": 6.42, "transverse_sound_speed_km_per_s": 3.55, "mean_sound_speed_km_per_s": 3.95, "debye_temperature_K": 471, "minimum_lattice_thermal_conductivity_W_per_m_K": 1.2}, "structure": {"cell": {"a": 9.923, "b": 6.396, "c": 13.016, "beta": 101.28}, "sites": [["Sr", "4e", 0, 0.1101, 0.25], ["Sr", "8f", 0.0607, 0.2371, 0.9959], ["Ca", "8f", 0.1535, 0.4229, 0.7166], ["Si", "8f", 0.2219, 0.3626, 0.4228], ["N", "8f", 0.0602, 0.4558, 0.371], ["N", "8f", 0.1579, 0.0662, 0.6516], ["N", "8f", 0.2196, 0.0802, 0.4404]], "relaxed_in": "r²SCAN", "starting_structure": "a guess, made by putting other elements into another crystal's structure, and relaxing or resizing it with learned potentials"}, "ground_state": {"method": "r²SCAN", "program": "dft", "energy_above_hull_meV_per_atom": 0, "magnetic_order": "none"}, "run_times": {"this_property": ["r²SCAN relaxation in a fixed cell for the elastic constants, 9 runs (26 atoms, 50 k-points): from 8 s (3 steps) to 31 s (5 steps) on 16 vCPUs (AMD EPYC), summing to 3.0 min."]}}